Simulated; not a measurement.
{"reaction": "TaHCl4 + H2 → TaH2Cl3 + HCl", "what": "Hydrogenolysis in the gas: one H of H2 takes the place of Cl on Ta, and that leaves with the other.", "about": "One reaction of two uncharged molecules in the gas. The first is a precursor for atomic layer or chemical vapour deposition, a fragment of one or the product of its earlier exchanges, and the other a co-reactant, etchant, by-product or radical that it may meet. Such reactions run where doses overlap, and are only analogues of those on a surface. The reaction was listed by rule, so the same pair may react faster in another way, and its molecules may never have been made. Each is taken as a monomer, though some, such as BH3 and many of Al's, dimerise. Formulas show which atoms are joined, and no multiple bonds.", "method": {"program": "PySCF 2.15.1, in Gaussian basis sets with density fitting. Elements beyond Kr have scalar-relativistic core potentials, and lighter ones no relativity.", "search": "The learned potential OrbMol-v2 searched each molecule's shapes, conformers and spins. It sought the path from random guesses with the bonds half made, and by drawing the free molecules together, and followed each saddle down on both sides. Isomers of one complex are taken to interconvert freely.", "structures": "The lowest few forms of each molecule and the lowest path's saddles were relaxed in ωB97X-D3(BJ), in def2-TZVP with def2-SVP on C and H. So were that path's intermediates, and the reactants' complex and the deepest one where the potential binds them by over 34 kJ/mol, in one whole spin. That functional also gave the harmonic vibrations (by finite differences), the dipoles, the Mayer bond orders and the Hirshfeld charges, whose free atoms are spherical, spin-restricted Hartree–Fock ones.", "energies": "Single points on those structures in def2-TZVPD, with no counterpoise correction. ωB97M-V is the main method, and each molecule has the spin that is lowest in it. Open shells are unrestricted, and so is a singlet saddle, pair's complex or molecule with a partly filled d shell, where ωB97X-D3(BJ) finds that lower. Those states were tested for stability only in that functional, from which the others start. The d⁰ molecules of Cr, Ru and Os were tested too, unless a doubt says otherwise, but are taken as open shells only where all four functionals prefer that by 8 kJ/mol or more, since exact exchange favours it. Other singlet molecules are restricted and untested. r²SCAN has no exact exchange, and usually puts barriers too low. Spin–orbit coupling is left out, but for the levels of free O, OH and halogen atoms, which are from separate first-order PBE0 runs in our DFT code.", "CCSD(T)": "On restricted Hartree–Fock orbitals with a frozen core, in def2-TZVPP, plus MP2's change on going to def2-QZVPP. It isn't extrapolated to a complete basis. Transition metals' outer s and p shells, and the d shells of Ga to Br and In to I, are correlated in these valence bases with no counterpoise correction, which overbinds their saddles and complexes (by up to 26 kJ/mol, or 39%, in a few tests in MP2).", "thermal_terms": "Ideal gases at 1 bar, of rigid rotors with unscaled harmonic vibrations, each in one conformer. The entropy of modes under about 100 cm⁻¹ is damped by Grimme's formula. All the methods share these terms.", "rates": "Transition-state theory from the free reactants over each saddle, with Eckart's tunnelling. That is in series with their meeting, as hard spheres 5 Å across, and with the products' parting, by detailed balance with such a meeting (or for a single product, with its falling apart at kT/h). They're forward rates, in the limit of high pressure, with any complex in a steady state. An error of 10 kJ/mol changes one eightfold at 300 °C. The shared entropies' error can be tenfold too, and isn't in the spread."}, "known_errors": ["Against measurements on small molecules, ωB97M-V missed three of our five marks. Its reaction enthalpies are off by 7 kJ/mol on average (8%) in 27 cases with no transition metal, which passed, and by 20 (24%) in 14 with one, which missed. Its 16 rates of abstraction are off threefold on average, which passed. Its 12 other rates are off twentyfold, and their changes between like cases by 106%, which missed. The worst are its only two of transition metals: Ti(NMe2)4 with NH3 is ten million times too slow, for no known reason, and Fe(CO)4 with H2, which changes spin, 20,000 times too fast. Its 20 activation energies are off by 7 kJ/mol (42%), which missed. In that order CCSD(T), which lacks that Ti case, is off by 6%, 16%, elevenfold, eightfold and 21%. Four more cases have no calculated rate. Nearly all the rates are of silanes and germanes, and none is of Mo, W, Ru, Rh or Ir, nor of an exchange between centres, a silylation, an addition to an oxo or a transfer of O.", "In 47 random cases with a rate, most of them small, a separate search from other random starts gave one over ten times higher in 1 (2%), by 300,000 times, and over ten times lower in 2.", "DFT refines only the potential's lowest saddle for a stage, unless that fails. "], "molecules": {"TaHCl4": {"spin": "singlet", "reacting_bonds": ["Ta–Cl 2.27 Å, order 1.20"], "charges_e": ["Ta +0.58"], "dipole_D": 0.38, "symmetry_number": 2}, "H2": {"spin": "singlet", "reacting_bonds": ["H–H 0.76 Å, order 1.00"], "dipole_D": 0.0, "symmetry_number": 2}, "TaH2Cl3": {"spin": "singlet", "reacting_bonds": ["Ta–H 1.74 Å, order 0.98"], "charges_e": ["Ta +0.57"], "dipole_D": 0.38, "symmetry_number": 2}, "HCl": {"spin": "singlet", "reacting_bonds": ["H–Cl 1.28 Å, order 0.99"], "dipole_D": 1.26, "symmetry_number": 1}}, "reaction_enthalpy_at_298_K_kJ_mol": {"ωB97M-V": 129.4, "PW6B95-D3(BJ)": 137.3, "PBE0-D3(BJ)": 133.0, "r²SCAN-D4": 143.3, "CCSD(T)": 133.1, "range": "13.9 kJ/mol, 10% of their mean size", "signs": "agree"}, "of_which_zero_point_kJ_mol": 7.3, "reaction_entropy_at_298_K_J_mol_K": 27.1, "ωB97M-V_reaction_free_energy_at_1_bar_kJ_mol": {"100 °C": 119.2, "200 °C": 116.7, "300 °C": 114.4, "400 °C": 112.3}, "paths": [{"whole_spin": "singlet", "tries": 192, "path": "The lowest found. A lower one may exist.", "stages": [{"saddle_between": "the reactants' complex and the products' complex, by descents in DFT", "imaginary_mode_cm-1": "344i", "enthalpy_over_the_free_reactants_at_298_K_kJ_mol": {"ωB97M-V": 132.6, "PW6B95-D3(BJ)": 136.9, "PBE0-D3(BJ)": 126.6, "r²SCAN-D4": 133.3, "CCSD(T)": 133.9, "range": "10.3 kJ/mol, 8% of their mean size", "signs": "agree"}, "of_which_zero_point_kJ_mol": 8.4, "entropy_at_298_K_J_mol_K": -109.4, "parting": ["Ta–Cl 2.71 Å, order 0.44", "H–H 1.28 Å, order 0.16"], "forming": ["Ta–H 1.81 Å, order 0.75", "H–Cl 1.39 Å, order 0.70"], "other_bonds_between_the_two": ["Ta–H 2.24 Å, order 0.13"], "charge_on_the_first_reactants_atoms_e": -0.02, "structure_Å": "Ta 0.00 0.00 0.00; Cl -0.28 -1.54 1.70; Cl 1.70 -0.83 -1.19; Cl -2.43 0.92 0.76; Cl 0.69 2.01 0.83; H -0.72 0.71 -1.42; H -2.23 -0.19 -0.05; H -1.40 -0.94 -0.66"}]}], "rates": {"°C": [100, 200, 300, 400], "log10_rate_constant_cm3_per_molecule_and_s": {"ωB97M-V": [-30.7, -26.6, -24.0, -22.1], "PW6B95-D3(BJ)": [-31.3, -27.1, -24.4, -22.5], "PBE0-D3(BJ)": [-29.9, -26.0, -23.5, -21.7], "r²SCAN-D4": [-30.8, -26.8, -24.1, -22.2], "CCSD(T)": [-30.9, -26.8, -24.1, -22.3], "range": [1.4, 1.1, 0.9, 0.8]}, "ωB97M-V_log10_chance_per_collision": [-21.9, -17.9, -15.3, -13.5], "ωB97M-V_limited_at_300_°C_by": "a saddle", "ωB97M-V_tunnelling_factor_at_the_highest_saddle": [1.1, 1.0, 1.0, 1.0]}, "run_times": ["search over shapes, conformers and spins, with the learned potential OrbMol-v2, 4 runs (2 to 6 atoms): 10 to 31 s each on 4 vCPUs (AMD EPYC, Intel Xeon).", "ωB97X-D3(BJ) relaxations and vibrations, and single points in four functionals, in PySCF, 3 runs (6 atoms): 204 to 275 s each on 8 vCPUs (Intel Xeon).", "ωB97X-D3(BJ) relaxations and vibrations, and single points in four functionals, in PySCF, 2 runs (2 atoms): 8 s each on 4 vCPUs (AMD EPYC).", "search for a reaction's path, with the learned potential OrbMol-v2, 2 runs (8 atoms): 127 to 402 s each on 16 vCPUs (AMD EPYC, Intel Xeon).", "ωB97X-D3(BJ) saddle search and vibrations, and single points in four functionals, in PySCF (8 atoms): 1,064 s on 8 vCPUs (AMD EPYC).", "CCSD(T) in a triple-zeta basis, and MP2 in that and a quadruple-zeta one, in PySCF, 3 runs (6 to 8 atoms): 424 to 1,366 s each on 8 vCPUs (AMD EPYC, Intel Xeon).", "CCSD(T) in a triple-zeta basis, and MP2 in that and a quadruple-zeta one, in PySCF, 2 runs (2 atoms): 4 s each on 4 vCPUs (AMD EPYC).", "search for forms with the ligands in other places, with the learned potential OrbMol-v2 (6 atoms): 31 s on 4 vCPUs (AMD EPYC)."]}